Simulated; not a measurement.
{"formula": "Y2CuP2O", "space_group": "C2/m", "property": "band gap", "method": {"name": "HSE06, without phonons or spin–orbit coupling, but for the values that name the coupling", "program": "dft", "known_error": "In our tests on 80 compounds of Cu or Ag, HSE06 missed the measured gap by 0.35 eV on average, and was usually too narrow."}, "notes": ["HSE06's band edges were sought on its k-mesh, at points where the ground state's bands lie at or near their edges, and where its own levels pointed to a narrower gap. So a place that symmetry doesn't fix is usually taken from those bands, and is only rough.", "The change that spin–orbit coupling makes to the gap is from HSE06 made self-consistent with it.", "Coordinates of k are in the reciprocal axes of the conventional cell."], "caution": "The crystal's structure or ground state is in some doubt; see the notes after the results.", "values": {"band_gap_eV": 0.39, "gap_type": "indirect", "valence_top_at": "near k = (0.22, 0, 0.22)", "conduction_bottom_at": "near k = (0.37, 0, −0.51)", "least_direct_gap_eV": 0.49, "least_direct_gap_at": "near k = (0.3, 0, 0.26)", "band_gap_with_spin_orbit_eV": 0.39, "least_direct_gap_with_spin_orbit_eV": 0.49}, "structure": {"cell": {"a": 14.441, "b": 3.992, "c": 10.129, "beta": 134.25}, "sites": [["Y", "4i", 0.1234, 0, 0.4422], ["Y", "4i", 0.175, 0, 0.1419], ["Cu", "4i", 0.3578, 0, 0.1116], ["P", "4i", 0.1497, 0, 0.7684], ["P", "4i", 0.4725, 0, 0.8656], ["O", "4i", 0.2848, 0, 0.439]], "relaxed_in": "r²SCAN", "starting_structure": "a guess, made by putting other elements into a known structure and scaling its cell"}, "ground_state": {"method": "r²SCAN", "program": "dft", "energy_above_hull_meV_per_atom": 34, "band_gap_eV": 0.09, "magnetic_order": "none"}, "notes_on_the_results": {"notes": ["At their nearest, the two edges' k-points lie 0.26 Å⁻¹ apart.", "The remaining notes are on the crystal's structure and ground state.", "The crystal's relaxation moved far from the starting structure."]}, "run_times": {"this_property": ["HSE06 single point with band energies, 6 runs (12 atoms): from 24 s (40 k-points, bands at 7 k-points) to 48 s (81 k-points, bands at 9 k-points) on 16 vCPUs (AMD EPYC), summing to 3.4 min.", "HSE06 single point, 2 runs (12 atoms): 60 s (40 k-points) and 82 s (81 k-points) on 16 vCPUs (AMD EPYC).", "r²SCAN+SOC single point with band energies (12 atoms, 81 k-points, with a search for the band edges over many further k-points): 12 s on 16 vCPUs (AMD EPYC).", "HSE06+SOC single point with band energies, 3 runs (12 atoms, 40 k-points): from 2.8 min (bands at 4 k-points) to 4.1 min (bands at 10 k-points) on 16 vCPUs (AMD EPYC), summing to 10 min.", "Together these used 4.3 vCPU-hours."]}}